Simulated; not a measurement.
{"property": "segregation of a dopant, solute or vacancy to a planar fault", "host": "InP", "host_structure": "zinc-blende", "fault": "intrinsic stacking fault on (1 1 1)", "guest": "Se on a site of P, at a charge of +1", "series": ["Guests on sites of P at the intrinsic stacking fault on (1 1 1) in zinc-blende InP"], "definition": "A segregation energy is that of the cell with the guest at a site, less that with it at the reference, 13.3 Å from the fault's middle. A negative one means that the fault binds the guest. The cell has a uniform background of opposite charge, and no free carriers. The record is for this charge alone, which needn't be the stable one. The fault is polar: in r²SCAN an electron's potential energy steps by +0.033 eV across it, as the height rises towards the cation face. So a positive guest lies 0.033 eV higher anywhere below the fault, until free carriers screen the step. Its energies are shifted to count from the crystal on the other side, with the repeated cell's own field taken out. Every method takes r²SCAN's step, so they agree more than they otherwise would. ", "method": "r²SCAN in VASP 6.6.1, with plane waves and PAW, in a fixed periodic cell of 192 sites, in which the faults lie 27 Å apart and the guest 14.6 Å from its images. The learned potential PET-MAD, which knows no charge, relaxed 20 starts, with the guest or its neighbours pushed off each site. r²SCAN relaxed every atom, from each ideal site, shaken and without symmetry. It took the PAW files P, In and Se, and our own optimiser moved the atoms. Any Bader charges are critic2's, on VASP's grid, and any moments are within the PAW spheres. The plane waves had a cutoff of 350 eV, with Gaussian smearing of 0.01 eV, and energies are taken to zero width. The k-mesh was 2×2×1, shifted off Γ. Each final structure was run with and without spin, unless it had closed shells and a gap of over 0.4 eV, and the lower state kept. HSE06 and PBEsol repeated the main sites as single points on r²SCAN's structures, at 350 and 350 eV. The structures were scaled by 0.998 for PBEsol, which brings the pure host to that functional's own volume. HSE06 began from r²SCAN's spin, at the one k-point (¼, ¼, ¼) and with a coarser grid for the orbitals, and its energies add r²SCAN's change from those to its own mesh and grid. There is no spin–orbit coupling, and no vibration or temperature. Neighbours are listed out to 3.14 Å, or to 1.22 times the nearest one's distance if that is more. The clean fault's and the perfect crystal's values are from smaller cells, with their own meshes and cutoffs. VASP's warning BRMIX is harmless where it comes from starting a charged cell with neutral atoms' densities.", "known_errors": "No segregation energy has been checked against a measurement. Wider or longer cells moved ten guests' energies by 0.003 eV (3%) on average, and at most by 0.019. A search with about three times the starts, and harder shakes, changed one of 32 cases drawn at random by over 0.01 eV: an interstitial H, by 0.08. None of those guests had a lone pair. Any checks and tests that are quoted were made in another program, our DFT code, on like cells. On 33 cases in semiconductors, the two programs' segregation energies differed on average by 0.005 eV (2%) in r²SCAN and 0.004 (2%) in HSE06, and at most by 0.04 of 1.5 eV.", "segregation_energy_on_the_site_nearest_the_fault's_middle_eV": {"r2SCAN": 0.008, "HSE06": 0.011, "PBEsol": 0.009}, "agreement": "A method is within 0.01 of zero, so the sign is unsure. They span 0.003, or 32% of their mean size.", "lowest_site_near_the_fault": {"height_ang": 3.01, "segregation_energy_eV": {"r2SCAN": -0.007, "HSE06": -0.007, "PBEsol": -0.005}}, "sites": [{"height_ang": -0.43, "segregation_energy_eV": {"r2SCAN": 0.008, "HSE06": 0.011, "PBEsol": 0.009}, "r2SCAN": {"without_the_guest": {"stacking": "hexagonal", "neighbours_ang": "3 In at 2.576, 1 In at 2.581"}, "neighbours_ang": "3 In at 2.742, 1 In at 2.750", "move_off_the_site_ang": 0.01, "bader_charge_e": -0.8, "gap_on_a_mesh_that_misses_the_band_edges_eV": 1.77}}, {"height_ang": 3.01, "segregation_energy_eV": {"r2SCAN": -0.007, "HSE06": -0.007, "PBEsol": -0.005}, "r2SCAN": {"without_the_guest": {"stacking": "hexagonal", "neighbours_ang": "3 In at 2.574, 1 In at 2.581"}, "neighbours_ang": "3 In at 2.740, 1 In at 2.749", "move_off_the_site_ang": 0.01, "bader_charge_e": -0.8, "gap_on_a_mesh_that_misses_the_band_edges_eV": 1.77}}, {"height_ang": -3.87, "segregation_energy_eV": {"r2SCAN": 0.03}, "r2SCAN": {"without_the_guest": {"stacking": "cubic", "neighbours_ang": "4 In at 2.576"}, "neighbours_ang": "4 In at 2.743", "move_off_the_site_ang": 0.0, "bader_charge_e": -0.8, "gap_on_a_mesh_that_misses_the_band_edges_eV": 1.72}}, {"height_ang": -10.74, "segregation_energy_eV": {"r2SCAN": 0.033}, "r2SCAN": {"without_the_guest": {"stacking": "cubic", "neighbours_ang": "4 In at 2.575"}, "neighbours_ang": "3 In at 2.740, 1 In at 2.745", "move_off_the_site_ang": 0.0, "bader_charge_e": -0.8, "gap_on_a_mesh_that_misses_the_band_edges_eV": 1.67}}, {"height_ang": 13.31, "role": "the reference", "stands_at_eV": 0.0, "r2SCAN": {"without_the_guest": {"stacking": "cubic", "neighbours_ang": "4 In at 2.575"}, "neighbours_ang": "4 In at 2.741", "move_off_the_site_ang": 0.0, "bader_charge_e": -0.8, "gap_on_a_mesh_that_misses_the_band_edges_eV": 1.67}}], "clean_fault_r2SCAN": {"energy_mJ_per_m2": 17.8, "expansion_along_the_normal_ang": 0.016, "volume_for_each_site_ang3": 26.3}, "perfect_crystal_r2SCAN": {"space_group": "F-43m (216)", "unstrained_cell_to_which_the_indices_refer": {"a_ang": 5.946, "b_ang": 5.946, "c_ang": 5.946, "alpha": 90.0, "beta": 90.0, "gamma": 90.0}, "bulk_modulus_at_fixed_shape_and_sites_GPa": 70, "unstrained_gap_on_its_own_denser_mesh_eV": 0.94}, "structures_r2SCAN": {"about": "The atoms are those nearest the guest, in Å from it, with z along the fault's normal.", "cell_ang": [[12.614, -7.283, 0.0], [0.0, 14.566, 0.0], [0.0, 0.0, 27.482]], "at_a_height_of_-0.43_ang": ["Se 0.000 0.000 0.000", "In 2.237 1.291 0.920", "In 0.000 -2.582 0.920", "In -2.238 1.291 0.920", "In 0.002 0.000 -2.750", "P 4.221 -0.016 -0.005", "P 2.097 3.664 -0.005", "P -2.125 -3.648 -0.006", "P 2.125 -3.648 -0.006", "P -4.222 -0.016 -0.005", "P -2.098 3.664 -0.005", "P 0.001 -2.453 -3.445", "P -2.123 1.227 -3.445", "P 2.126 1.226 -3.445", "P 2.106 1.216 3.469", "P -0.002 -2.435 3.468", "P -2.109 1.216 3.469", "In -0.002 -0.001 4.310"], "at_the_reference": ["Se 0.000 0.000 0.000", "In -2.236 -1.291 0.919", "In 0.000 2.582 0.917", "In 2.236 -1.291 0.917", "In -0.001 -0.001 -2.743", "P -2.099 -3.662 -0.009", "P 2.122 3.650 -0.010", "P 4.222 0.014 -0.010", "P 2.100 -3.663 -0.010", "P -4.221 0.013 -0.010", "P -2.122 3.650 -0.010", "P 2.122 1.225 -3.441", "P 0.000 2.425 3.460", "P 2.100 -1.212 3.460", "P -2.124 1.225 -3.441", "P -2.099 -1.212 3.462", "P -0.001 -2.452 -3.441"]}, "run_times": ["r²SCAN relaxation of the perfect crystal, in VASP (2 atoms): 128 s on 16 vCPUs (AMD EPYC).", "r²SCAN relaxation of a fault, with single points of it and of the perfect crystal, in VASP, 2 runs (16 to 28 atoms): 157 to 460 s each on 32 vCPUs (AMD EPYC).", "a search of a guest's sites and forms on the learned potential PET-MAD (192 atoms): 78 s on 16 vCPUs (AMD EPYC).", "r²SCAN runs of the wide cell without a guest, in VASP, 2 runs (192 atoms): 586 to 2,124 s each on 32 vCPUs (AMD EPYC).", "r²SCAN relaxation and single point of a guest at one site, in VASP, 5 runs (192 atoms): 1,459 to 1,933 s each on 32 vCPUs (AMD EPYC).", "HSE06 single points on r²SCAN's structures, in VASP, 3 runs (192 atoms): 2,510 to 3,140 s each on 32 vCPUs (Intel Xeon).", "PBEsol search for the perfect crystal's volume, in VASP (2 atoms): 20 s on 16 vCPUs (AMD EPYC).", "PBEsol single points on r²SCAN's structures, in VASP, 3 runs (192 atoms): 273 to 320 s each on 32 vCPUs (AMD EPYC, Intel Xeon)."]}